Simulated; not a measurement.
{"material": "Pm-3m Ca₃BiN(100) on P2₁ HfZrO₄(001) [ferroelectric hafnia (100)]", "family": "junctions of semiconductors and insulators", "design": {"substrate": "HfZrO4 P2_1", "film": "Ca3BiN", "fit": 1}, "method": "One abrupt interface between two stoichiometric slabs in vacuum, at 0 K, with the film strained to the substrate. Indices are on the axes of each space group's standard setting. Each crystal was relaxed beforehand in r²SCAN+rVV10 in VASP. The learned potential PET-MAD ranked its faces and endings, and with D3 chose the arrangement, and but for magnetic metals and some other magnets set the film's thinning and inner displacements and each slab's far face, which DFT holds as they are. r²SCAN+rVV10 in our DFT code (PAW, 480 eV, dipole correction) relaxed up to 6 Å on each side of the interface, and the same atoms of each slab alone, for up to three pairs of endings. The values are those of the pair with the highest work of separation less the cost of its two cuts, which is the potential's less what the bare slabs gain in DFT. Band edges are those of the unstrained bulk crystals in HSE06, plus any spin–orbit shift, lined up by the atoms' potentials in each slab's middle, and followed to the interface along any field there. The spin–orbit shifts of Ca₃BiN are HSE06's own, on that build. They're how far the whole zone's edges move, against the mean potential, when the coupling is turned on. The spin–orbit shifts of HfZrO₄ are from r²SCAN in VASP.", "check_against_measurements": {"summary": "The valence offsets were compared with published measurements on 103 pairs, whatever face was measured, and the conduction offsets on 40, many of them derived from measured gaps. They were 0.91 and 0.93 eV off (root mean square). Half of the valence offsets were within 0.38 eV, but 19 missed by over 1 eV, and the worst by 3.9 eV. Sorted afterwards, those with a face that is said to be made neutral by a partly filled plane, or with a warning of a field, did no better than predicting no change, and those with a gap of over 6 eV were about 1.2 eV off. The work and the dipole are unchecked. About a fifth of the library was added after this comparison: most of its magnets, ordered alloys and semimetals, every crystal of over 24 atoms, and those with Pr, Nd or a noble gas.", "properties": {"valence offset": {"bar": "missed, with a mean error in a change of 0.92 eV, against a bar of 0.35 and 1.76 for predicting no change", "least_change_taken_as_resolved": "0.95 eV"}, "conduction offset": {"bar": "missed, with a mean error in a change of 0.70 eV, against a bar of 0.35 and 1.42 for predicting no change", "least_change_taken_as_resolved": "0.95 eV"}}}, "warnings": ["Under this face, HfZrO₄'s ordered cell has planes with unlike shares of Hf and Zr, where a random alloy's are alike. So its bare levels and the values belong to this ordering and ending, and needn't be the alloy's.", "HfZrO₄ is a small ordered cell, which stands for a crystal whose mixed atoms are usually disordered. Its gap and band edges may differ from a random one's by a few tenths of an eV.", "Nothing tests how far the two crystals would react in time, or whether this interface could be grown. Other faces, endings or oxygen contents can give very different values."], "caution": "Some of these results are doubtful; see the notes after them.", "substrate": {"formula": "HfZrO4", "space_group": "P2_1", "lattice_lengths_A": [5.039, 5.06, 5.247], "face": "(001)", "cells_in_the_ending": 1, "outer_planes_before_relaxing": "O, O at 0.5 Å, Hf at 1.0 Å, Hf at 1.4 Å (the cut goes through a plane of O₂, and leaves it partly filled, with O)", "on_the_relaxed_bare_face": "each element's outermost atom lies at a depth of 0.0 Å for O, 0.9 Å for Hf and 3.5 Å for Zr", "hse06_gap_eV": 5.7, "r2scan_rvv10_gap_without_spin_orbit_coupling_eV": 4.6, "spin_orbit_coupling_included": true, "bare_ionisation_energy_eV": 8.74, "bare_electron_affinity_eV": 3.04}, "film": {"formula": "Ca3BiN", "space_group": "Pm-3m", "lattice_lengths_A": [4.877, 4.877, 4.877], "face": "(100)", "cells_in_the_ending": 2, "outer_planes_before_relaxing": "Ca₂N, Ca₂Bi₂ at 2.4 Å", "on_the_relaxed_bare_face": "each element's outermost atom lies at a depth of 0.0 Å for Ca, 0.1 Å for N and 2.2 Å for Bi", "note": "The lattice lengths are the unstrained crystal's, and the bare levels the strained film's.", "hse06_gap_eV": 0.6, "r2scan_rvv10_gap_without_spin_orbit_coupling_eV": 0.7, "spin_orbit_coupling_included": true, "bare_ionisation_energy_eV": 2.39, "bare_electron_affinity_eV": 1.79}, "fit": "2 cells of Ca₃BiN(100) on 2 of HfZrO₄(001), with [001] along [010], in 51.0 Å² and 146 atoms; the film is strained by +3.8% and +3.3% in the plane and −1.4% along its normal", "values": {"valence_offset_eV": 5.21, "conduction_offset_eV": 0.11, "work_of_separation_J_per_m2": 1.83, "shortest_distance_across_A": 1.95, "interface_dipole_eV": -1.14, "alignment": "between types I and II, as the two conduction edges are nearly level"}, "standard_errors": {"work_of_separation_J_per_m2": 0.03, "valence_offset_eV": 0.19, "conduction_offset_eV": 0.19, "interface_dipole_eV": 0.11}, "definitions": {"valence_offset_eV": "The film's valence edge less the substrate's.", "conduction_offset_eV": "The film's conduction edge less the substrate's.", "work_of_separation_J_per_m2": "The energy to part the interface into two relaxed slabs, with the film still strained.", "shortest_distance_across_A": "The shortest distance between an atom of the substrate and one of the film.", "interface_dipole_eV": "How far joining raises the film's levels against the substrate's, from where a common vacuum level puts them.", "standard_errors": "Rough allowances for tied endings, a field in a slab, charge in r²SCAN's bands or a semimetal's gap on the k-mesh. They aren't statistical, and leave out the method's own error."}, "search": ["the learned potential PET-MAD, with D3's dispersion, relaxed 64 placings of 4 pairs of endings, and has a work of separation of 2.02 J/m² for this one", "HfZrO₄ ends, before relaxing and in one cell of its face, in O, O at 0.5 Å, Hf at 1.0 Å, Hf at 1.4 Å (the cut goes through a plane of O₂, and leaves it partly filled, with O)", "Ca₃BiN(100) is made neutral by a partly filled outer plane, and ends, before relaxing and in 2 cells of its face, in Ca₂N, Ca₂Bi₂ at 2.4 Å", "HfZrO₄'s indices are on its ordered cell's axes, and its (001) is the (100) face of its parent ferroelectric hafnia"], "other_endings": ["in the same DFT with HfZrO₄ ending in O, O at 0.5 Å, Zr at 1.1 Å, Zr at 1.4 Å (the cut goes through a plane of O₂, and leaves it partly filled, with O), which ranks 0.05 J/m² behind: valence offset +4.83 eV, conduction offset −0.26 eV, dipole −1.35 eV and work of separation 1.77 J/m², with a bare ionisation energy of 8.58 eV for HfZrO₄ and N–Zr nearest across (its joined cell's furthest atom, of O, moved 1.26 Å; less sure, for a rearranged joined cell and the start of a reaction or of mixing)", "in the same DFT with Ca₃BiN ending in CaBi, Ca₄N₂ at 2.4 Å, which ranks 1.11 J/m² behind: valence offset +3.94 eV, conduction offset −1.16 eV, dipole −1.04 eV and work of separation 0.78 J/m², with a bare ionisation energy of 3.76 eV for Ca₃BiN and Ca–O nearest across (its joined cell's furthest atom, of O, moved 0.80 Å)", "another pair of endings ties with the first, in this ranking or in the potential's alone, so its values could have come first"], "bonding": "shortest distance across 1.95 Å (N–Hf, the film's atom first); contacts within 1.17 times their covalent radii and 0.7 Å of both atoms' shortest: N–Hf 2.0 per nm² at 1.95 Å, Ca–O 7.8 per nm² at 2.24–2.34 Å", "structure": {"cell_A": [[0.0, 5.06, 0.0], [-10.079, 0.0, 0.0], [0.0, 0.0, 60.48]], "symbols": "O O Zr Zr O O O O Hf Hf O O O O Zr Zr O O O O Hf Hf O O O O Zr Zr O O O O Hf Hf O O O O Zr Zr O O O O Hf Hf O O O O Zr Zr O O O O Hf Hf O O O O Zr Zr O O O O Hf Hf O O O O Zr Zr O O O O Hf Hf O O O O Zr Zr O O O O Hf Hf O O Ca Ca N Ca Bi Ca Bi Ca Ca N Ca Ca N Ca Bi Ca Bi Ca Ca N Ca Ca N Ca Bi Ca Bi Ca Ca N Ca Ca N Ca Bi Ca Bi Ca Ca N Ca Ca N Ca Bi Ca Bi Ca Ca N", "substrate_atoms": 96, "positions_from_the_learned_potential_A": [[-5.07, 1.25, 7.27], [-2.49, 3.94, 7.44], [-1.22, 2.53, 8.23], [-3.82, 0.05, 8.38], [-2.75, 1.61, 9.08], [-0.08, 3.79, 9.35], [-0.12, 1.27, 9.87], [-2.73, 4.19, 10.2], [-3.84, 2.53, 10.81], [-1.18, 0.02, 11.12], [-2.21, 1.75, 11.7], [-4.85, 3.79, 12.11], [-4.86, 1.27, 12.43], [-2.15, 4.36, 12.91], [-1.18, 2.51, 13.44], [-3.86, 5.04, 13.77], [-2.9, 1.83, 14.3], [-0.2, 3.78, 14.85], [-0.21, 1.25, 15.02], [-2.87, 4.34, 15.54], [-3.88, 2.52, 16.06], [-1.17, 5.05, 16.4], [-2.18, 1.8, 16.92], [-4.84, 3.78, 17.45], [-4.85, 1.25, 17.62], [-2.14, 4.36, 18.16], [-1.18, 2.51, 18.69], [-3.86, 5.04, 19.02], [-2.9, 1.83, 19.55], [-0.2, 3.78, 20.09], [-0.21, 1.25, 20.26], [-2.87, 4.34, 20.79], [-3.87, 2.52, 21.31], [-1.17, 5.05, 21.65], [-2.18, 1.8, 22.17], [-4.84, 3.81, 22.66], [-4.84, 1.29, 22.94], [-2.14, 4.38, 23.47], [-1.23, 2.54, 23.91], [-3.78, 0.14, 24.29], [-2.76, 1.86, 25.02], [-0.01, 3.41, 25.24], [-10.02, 0.8, 26.02], [-2.71, 4.38, 26.24], [-3.95, 2.83, 26.62], [-1.01, 4.64, 27.27], [-3.21, 2.02, 28.18], [-5.15, 4.13, 27.79], [-0.03, 1.25, 7.27], [-7.53, 3.94, 7.44], [-6.26, 2.53, 8.23], [-8.86, 0.05, 8.38], [-7.79, 1.61, 9.08], [-5.12, 3.79, 9.35], [-5.16, 1.27, 9.87], [-7.77, 4.19, 10.2], [-8.88, 2.53, 10.81], [-6.22, 0.02, 11.12], [-7.25, 1.75, 11.7], [-9.89, 3.79, 12.11], [-9.9, 1.27, 12.43], [-7.18, 4.36, 12.91], [-6.22, 2.51, 13.44], [-8.9, 5.04, 13.77], [-7.94, 1.83, 14.3], [-5.24, 3.78, 14.85], [-5.25, 1.25, 15.02], [-7.91, 4.34, 15.54], [-8.91, 2.52, 16.06], [-6.21, 5.05, 16.4], [-7.22, 1.8, 16.92], [-9.88, 3.78, 17.45], [-9.89, 1.25, 17.62], [-7.18, 4.36, 18.16], [-6.22, 2.51, 18.69], [-8.9, 5.04, 19.02], [-7.94, 1.83, 19.55], [-5.24, 3.78, 20.09], [-5.24, 1.25, 20.26], [-7.9, 4.34, 20.79], [-8.91, 2.52, 21.31], [-6.21, 5.05, 21.65], [-7.22, 1.8, 22.17], [-9.93, 3.77, 22.66], [-9.9, 1.22, 23.03], [-7.28, 4.24, 23.36], [-6.23, 2.56, 23.93], [-8.96, 4.88, 24.3], [-7.67, 1.39, 24.95], [-5.14, 3.96, 25.16], [-5.16, 1.44, 25.65], [-7.74, 3.91, 25.97], [-8.74, 2.28, 26.61], [-6.36, 0.1, 26.61], [-7.43, 1.3, 27.74], [-0.03, 3.0, 27.85], [-8.74, 4.93, 53.12], [-6.16, 2.39, 53.21], [-6.64, 4.94, 53.16], [-6.13, 4.92, 50.93], [-9.16, 2.4, 51.06], [-1.73, 4.93, 50.8], [-3.97, 2.4, 50.77], [-9.02, 4.93, 48.63], [-6.56, 2.4, 48.54], [-6.55, 4.93, 48.49], [-4.05, 4.93, 48.4], [-1.49, 2.4, 48.51], [-1.51, 4.93, 48.54], [-6.54, 4.93, 46.12], [-9.06, 2.4, 46.12], [-1.5, 4.93, 46.12], [-4.02, 2.4, 46.12], [-9.06, 4.93, 43.72], [-6.54, 2.4, 43.72], [-6.54, 4.93, 43.72], [-4.02, 4.93, 43.72], [-1.5, 2.4, 43.72], [-1.5, 4.93, 43.72], [-6.54, 4.93, 41.31], [-9.06, 2.4, 41.31], [-1.5, 4.93, 41.31], [-4.02, 2.4, 41.31], [-9.06, 4.93, 38.91], [-6.54, 2.4, 38.91], [-6.54, 4.93, 38.91], [-4.02, 4.93, 38.91], [-1.5, 2.4, 38.91], [-1.5, 4.93, 38.91], [-6.54, 4.93, 36.5], [-9.06, 2.4, 36.5], [-1.5, 4.93, 36.5], [-4.02, 2.4, 36.5], [-9.08, 4.93, 34.19], [-6.52, 2.4, 34.08], [-6.55, 4.93, 34.07], [-3.99, 4.94, 33.99], [-1.52, 2.4, 34.08], [-1.5, 4.93, 34.12], [-6.74, 4.93, 31.77], [-9.06, 2.4, 31.92], [-1.22, 4.9, 31.67], [-4.03, 2.44, 31.75], [-3.79, 0.12, 29.25], [-1.37, 2.34, 29.48], [-1.5, 4.99, 29.18]], "relaxed_positions_A": [[-5.07, 1.25, 7.27], [-2.49, 3.94, 7.44], [-1.22, 2.53, 8.23], [-3.82, 0.05, 8.38], [-2.75, 1.61, 9.08], [-0.08, 3.79, 9.35], [-0.12, 1.27, 9.87], [-2.73, 4.19, 10.2], [-3.84, 2.53, 10.81], [-1.18, 0.02, 11.12], [-2.21, 1.75, 11.7], [-4.85, 3.79, 12.11], [-4.86, 1.27, 12.43], [-2.15, 4.36, 12.91], [-1.18, 2.51, 13.44], [-3.86, 5.04, 13.77], [-2.9, 1.83, 14.3], [-0.2, 3.78, 14.85], [-0.21, 1.25, 15.02], [-2.87, 4.34, 15.54], [-3.88, 2.52, 16.06], [-1.17, 5.05, 16.4], [-2.18, 1.8, 16.92], [-4.84, 3.78, 17.45], [-4.85, 1.25, 17.62], [-2.14, 4.36, 18.16], [-1.18, 2.51, 18.69], [-3.86, 5.04, 19.02], [-2.9, 1.83, 19.55], [-0.2, 3.78, 20.09], [-0.21, 1.25, 20.26], [-2.87, 4.34, 20.79], [-3.87, 2.52, 21.31], [-1.17, 5.05, 21.65], [-2.18, 1.8, 22.17], [-4.85, 3.8, 22.63], [-4.84, 1.28, 22.94], [-2.13, 4.38, 23.44], [-1.21, 2.55, 23.91], [-3.74, 0.17, 24.33], [-2.75, 1.88, 25.0], [0.04, 3.41, 25.2], [-10.0, 0.81, 26.0], [-2.71, 4.4, 26.18], [-3.94, 2.87, 26.65], [-1.03, 4.68, 27.31], [-3.15, 2.01, 28.12], [-5.12, 4.17, 27.78], [-0.03, 1.25, 7.27], [-7.53, 3.94, 7.44], [-6.26, 2.53, 8.23], [-8.86, 0.05, 8.38], [-7.79, 1.61, 9.08], [-5.12, 3.79, 9.35], [-5.16, 1.27, 9.87], [-7.77, 4.19, 10.2], [-8.88, 2.53, 10.81], [-6.22, 0.02, 11.12], [-7.25, 1.75, 11.7], [-9.89, 3.79, 12.11], [-9.9, 1.27, 12.43], [-7.18, 4.36, 12.91], [-6.22, 2.51, 13.44], [-8.9, 5.04, 13.77], [-7.94, 1.83, 14.3], [-5.24, 3.78, 14.85], [-5.25, 1.25, 15.02], [-7.91, 4.34, 15.54], [-8.91, 2.52, 16.06], [-6.21, 5.05, 16.4], [-7.22, 1.8, 16.92], [-9.88, 3.78, 17.45], [-9.89, 1.25, 17.62], [-7.18, 4.36, 18.16], [-6.22, 2.51, 18.69], [-8.9, 5.04, 19.02], [-7.94, 1.83, 19.55], [-5.24, 3.78, 20.09], [-5.24, 1.25, 20.26], [-7.9, 4.34, 20.79], [-8.91, 2.52, 21.31], [-6.21, 5.05, 21.65], [-7.22, 1.8, 22.17], [-9.92, 3.77, 22.63], [-9.89, 1.22, 23.0], [-7.27, 4.24, 23.34], [-6.21, 2.58, 23.96], [-8.93, 4.9, 24.32], [-7.65, 1.4, 24.94], [-5.14, 3.99, 25.13], [-5.15, 1.47, 25.66], [-7.7, 3.9, 25.94], [-8.75, 2.29, 26.63], [-6.34, 0.12, 26.61], [-7.43, 1.31, 27.72], [-0.05, 3.02, 27.82], [-8.73, 4.95, 53.13], [-6.16, 2.41, 53.23], [-6.63, 4.97, 53.18], [-6.13, 4.95, 50.95], [-9.16, 2.42, 51.08], [-1.72, 4.95, 50.82], [-3.97, 2.42, 50.78], [-9.01, 4.95, 48.64], [-6.55, 2.42, 48.56], [-6.54, 4.95, 48.51], [-4.04, 4.95, 48.42], [-1.48, 2.42, 48.53], [-1.5, 4.95, 48.56], [-6.54, 4.95, 46.14], [-9.06, 2.42, 46.14], [-1.5, 4.95, 46.14], [-4.02, 2.42, 46.14], [-9.06, 4.95, 43.74], [-6.54, 2.42, 43.74], [-6.54, 4.95, 43.74], [-4.02, 4.95, 43.74], [-1.5, 2.42, 43.74], [-1.5, 4.95, 43.74], [-6.54, 4.95, 41.33], [-9.06, 2.42, 41.33], [-1.5, 4.95, 41.33], [-4.02, 2.42, 41.33], [-9.06, 4.95, 38.93], [-6.54, 2.42, 38.93], [-6.54, 4.95, 38.93], [-4.02, 4.95, 38.93], [-1.5, 2.42, 38.93], [-1.5, 4.95, 38.93], [-6.54, 4.95, 36.52], [-9.06, 2.42, 36.52], [-1.5, 4.95, 36.52], [-4.02, 2.42, 36.52], [-9.07, 4.95, 34.22], [-6.53, 2.42, 34.11], [-6.55, 4.96, 34.07], [-3.99, 4.96, 34.02], [-1.51, 2.42, 34.11], [-1.49, 4.96, 34.1], [-6.77, 4.95, 31.8], [-9.05, 2.42, 31.86], [-1.2, 4.93, 31.77], [-4.03, 2.5, 31.7], [-3.81, 0.16, 29.36], [-1.33, 2.38, 29.54], [-1.52, 5.0, 29.17]], "largest_force_eV_per_A": 0.03}, "notes_on_the_results": {"warnings": ["HfZrO₄'s bare levels, and so the dipole, are those of its partly filled plane, and may be far from a real surface's. So may the line-up, where the crystals hardly bond.", "Ca₃BiN's bare levels, and so the dipole, are those of its partly filled plane, and may be far from a real surface's. So may the line-up, where the crystals hardly bond.", "The joined cell has rearranged, moving an atom of O in HfZrO₄ by 1.2 Å, and another search could end elsewhere.", "The crystals have begun to react or mix, and the values include that. These atoms have lost at least half of their shortest bonds to their own crystal, and are bonded to the other: 1 O of HfZrO₄ (from Hf to Ca).", "The comparison with measurements had no search of the whole zone, and took every spin–orbit shift from r²SCAN, so it doesn't test how the edges of Ca₃BiN are found here."]}, "run_times": ["structure search with the learned potential PET-MAD and D3 (146 atoms): 430 s on 16 vCPUs (AMD EPYC).", "r²SCAN+rVV10 potentials and edges of a bulk crystal in our DFT code, 2 runs (5 to 12 atoms): 5 to 9 s each on 16 vCPUs (AMD EPYC).", "HSE06 band edges of a bulk crystal in our DFT code, 2 runs (5 to 12 atoms): 7 to 15 s each on 16 vCPUs (AMD EPYC, Intel Xeon).", "r²SCAN+rVV10 relaxation of a slab in our DFT code, 7 runs (50 to 146 atoms): 65 to 1,953 s each on 16 vCPUs (AMD EPYC, Intel Xeon).", "r²SCAN+rVV10 single point of a slab in our DFT code, 7 runs (50 to 146 atoms): 38 to 243 s each on 16 vCPUs (AMD EPYC, Intel Xeon).", "HSE06 band edges of HfZrO₄, at listed points and over the zone, in our DFT code (12 atoms): 19 s on 16 vCPUs (AMD EPYC).", "HSE06 band edges of Ca₃BiN, at listed points and over the zone, in our DFT code (5 atoms): 8 s on 16 vCPUs (AMD EPYC).", "HSE06 band edges of Ca₃BiN over the zone, without and with spin–orbit coupling, each started from r²SCAN, in our DFT code (5 atoms): 58 s on 16 vCPUs (Intel Xeon)."]}